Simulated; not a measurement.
{"property": "wetting of a surface by a metal: the energies of its first pseudomorphic layers", "metal": "Os", "substrate": "Ag(100)", "series": ["Whole layers on Ag(100), by the metal", "Whole layers of Os, by the substrate"], "slab": "The slab was cut from the bulk crystal, and its lowest 2 atoms are held. Its cell has 9 atoms.", "method": "Plane-wave PAW DFT, with a dipole correction, a 17×17 k-mesh and 0.15 eV of Gaussian smearing, from which the energies are extrapolated to none. r²SCAN+rVV10 (cutoff 570 eV) chose the structures. PBEsol (420 eV), rev-vdW-DF2 (420 eV) and RPBE (420 eV) relaxed those again wherever they give a value, with no wider search. Each of these has its own lattice constant. In the DFT code each final energy had a search for lower electronic states with collinear spins, which doesn't try every magnetic order. There is no spin–orbit, zero-point or thermal term, and no vibrations were calculated. The free atom is in each method's lowest state, which needn't be the real atom's.", "search": "Each layer has one atom in the face's smallest cell. It was relaxed from each deep hollow of the best stack so far. Each method then relaxed the best again from a shifted start with no symmetry, while the other places may be saddles. The buried layer began as the first, with its atom and the substrate's top one swapped. The face's smallest cell allows nothing with a longer period, such as a slightly denser or looser layer, a dislocation, a ripple, or an alloy or antiferromagnetic order within a layer, any of which could lie lower. The clean face is unreconstructed too, which favours wetting where the real one reconstructs.", "definitions": "A layer's energy is the best stack's with it less the best without it, for each atom, over the unstrained bulk metal. If the first is negative, a whole layer is lower than large islands on this bare surface, so the metal wets it in equilibrium. If it's positive, this pseudomorphic layer alone doesn't wet.", "known_errors": "This method missed our own mark against measurements. In r²SCAN+rVV10 the first layer's sign gave the observed growth in 29 of 35 pairs, and wrongly said 'wets' in 1 and 'does not wet' in 5, while guessing that metals alone are wetted gets 29. Most of the latter misses are cobalt's. Real growth needn't be in equilibrium, and no nitride or carbide was among those pairs. On twelve of their own faces, metals' layers, which should be zero, were within 0.04 eV of it (about 1% of their cohesive energies). The smallest cell can hold a layer that isn't stable. Growing a stack layer by layer can miss a lower one. ", "layers'_energies_over_the_bulk_metal_eV": {"layer 1": {"r²SCAN+rVV10": 3.05, "PBEsol": 3.07, "rev-vdW-DF2": 3.05, "RPBE": 3.16}, "layer 2": {"r²SCAN+rVV10": -0.63, "PBEsol": -0.77, "rev-vdW-DF2": -0.76, "RPBE": -0.76}, "layer 3": {"r²SCAN+rVV10": 1.06, "PBEsol": 0.98, "rev-vdW-DF2": 1.02, "RPBE": 1.2}}, "agreement_on_the_sign": {"layer 1": "all 4 methods agree", "layer 2": "all 4 methods agree", "layer 3": "all 4 methods agree"}, "first_layer's_change_of_the_surface_energy_J_per_m2": {"r²SCAN+rVV10": 5.88, "PBEsol": 5.99, "rev-vdW-DF2": 5.79, "RPBE": 5.72}, "first_layer's_binding_against_free_atoms_eV": {"r²SCAN+rVV10": 5.51, "PBEsol": 6.39, "rev-vdW-DF2": 5.66, "RPBE": 4.43}, "first_layer_buried_under_the_substrate's_top_layer_over_lying_on_it_eV": {"r²SCAN+rVV10": -0.71, "PBEsol": -0.85, "rev-vdW-DF2": -0.8, "RPBE": -0.8}, "free_atom's_unpaired_electrons": {"r²SCAN+rVV10": 4.0, "PBEsol": 4.0, "rev-vdW-DF2": 4.0, "RPBE": 4.0}, "bulk_metal_cohesive_energy_eV": {"r²SCAN+rVV10": 8.56, "PBEsol": 9.46, "rev-vdW-DF2": 8.71, "RPBE": 7.59}, "in_r²SCAN+rVV10": {"surface_cell_ang": [[2.883, 0.0], [0.0, 2.883]], "bulk_metal": "hcp, with a = 2.731 Å and c = 4.309 Å", "principal_strains_of_the_layers_percent": {"against bcc (100) at the same volume per atom": [-4.9, -4.9]}, "clean_slab": {"work_function_eV": 4.29}, "with 1 layer": {"neighbours_beneath_from_the_first_layer_up": ["4 Ag at 2.83 Å, and straight above Ag at a depth of 4.01 Å"], "bader_charges_from_the_first_layer_up_e": [-0.05], "Hirshfeld_moments_from_the_first_layer_up_muB": [2.01], "top_layer's_d_band_centre_within_-10_to_8_eV_of_the_Fermi_level_eV": -0.98, "work_function_eV": 5.09, "atoms_ang": ["Ag 0.000 0.000 2.000", "Ag 1.441 1.441 4.038", "Ag 0.000 0.000 6.086", "Ag 1.441 1.441 8.132", "Ag 0.000 0.000 10.174", "Ag 1.441 1.441 12.216", "Ag 0.000 0.000 14.257", "Ag 1.441 1.441 16.298", "Ag 0.000 0.000 18.339", "Os 1.441 1.441 20.305"]}, "with 2 layers": {"neighbours_beneath_from_the_first_layer_up": ["4 Ag at 2.93 Å, and straight above Ag at a depth of 4.15 Å", "4 Os at 2.52 Å, and straight above Ag at a depth of 3.60 Å"], "bader_charges_from_the_first_layer_up_e": [0.03, -0.03], "Hirshfeld_moments_from_the_first_layer_up_muB": [0.08, 0.21], "top_layer's_d_band_centre_within_-10_to_8_eV_of_the_Fermi_level_eV": -1.74, "work_function_eV": 5.31, "atoms_ang": ["Ag 0.000 0.000 2.000", "Ag 1.441 1.441 4.038", "Ag 0.000 0.000 6.088", "Ag 1.441 1.441 8.136", "Ag 0.000 0.000 10.183", "Ag 1.441 1.441 12.227", "Ag 0.000 0.000 14.272", "Ag 1.441 1.441 16.312", "Ag 0.000 0.000 18.348", "Os 1.441 1.441 20.458", "Os 2.883 2.883 21.943"]}, "with 3 layers": {"neighbours_beneath_from_the_first_layer_up": ["4 Ag at 2.87 Å, and straight above Ag at a depth of 4.04 Å", "4 Os at 2.67 Å, and straight above Ag at a depth of 3.73 Å", "4 Os at 2.65 Å, and straight above Os at a depth of 3.41 Å"], "bader_charges_from_the_first_layer_up_e": [-0.06, 0.11, -0.07], "Hirshfeld_moments_from_the_first_layer_up_muB": [-0.05, 0.02, 0.87], "top_layer's_d_band_centre_within_-10_to_8_eV_of_the_Fermi_level_eV": -1.3, "work_function_eV": 5.17, "atoms_ang": ["Ag 0.000 0.000 2.000", "Ag 1.441 1.441 4.038", "Ag 0.000 0.000 6.087", "Ag 1.442 1.442 8.135", "Ag 0.000 0.000 10.180", "Ag 1.442 1.442 12.223", "Ag 0.000 0.000 14.268", "Ag 1.442 1.442 16.304", "Ag 0.001 0.001 18.330", "Os 1.442 1.442 20.344", "Os 2.883 2.883 22.061", "Os 4.325 4.325 23.756"]}, "with the buried layer": {"top_atoms_ang": ["Ag 0.000 0.000 14.260", "Ag 1.441 1.441 16.297", "Os 0.000 0.000 18.274", "Ag 1.441 1.441 20.188"]}}, "run_times": ["r²SCAN+rVV10 relaxation of a bulk metal in the DFT code, 2 runs (1 to 2 atoms): 8 to 18 s each on 8 vCPUs (AMD EPYC).", "r²SCAN+rVV10 relaxation of a clean slab (9 atoms): 79 s on 16 vCPUs (AMD EPYC).", "r²SCAN+rVV10 relaxation of whole layers, with the search for lower states, in the DFT code, 4 runs (10 to 12 atoms): 415 to 840 s each on 8 vCPUs (AMD EPYC).", "r²SCAN+rVV10 relaxation of whole layers from a shifted start, with no symmetry, in the DFT code, 8 runs (10 to 12 atoms): 252 to 767 s each on 8 vCPUs (AMD EPYC).", "PBEsol relaxation of a bulk metal in the DFT code, 2 runs (1 to 2 atoms): 8 to 9 s each on 8 vCPUs (AMD EPYC).", "PBEsol relaxation of a clean slab (9 atoms): 8 s on 16 vCPUs (AMD EPYC).", "PBEsol relaxation of whole layers, with the search for lower states, in the DFT code, 4 runs (10 to 12 atoms): 139 to 308 s each on 8 vCPUs (AMD EPYC).", "PBEsol relaxation of whole layers from a shifted start, with no symmetry, in the DFT code, 4 runs (10 to 12 atoms): 64 to 197 s each on 8 vCPUs (AMD EPYC).", "rev-vdW-DF2 relaxation of a bulk metal in the DFT code, 2 runs (1 to 2 atoms): 6 to 17 s each on 8 vCPUs (AMD EPYC).", "rev-vdW-DF2 relaxation of a clean slab (9 atoms): 9 s on 16 vCPUs (AMD EPYC).", "rev-vdW-DF2 relaxation of whole layers, with the search for lower states, in the DFT code, 4 runs (10 to 12 atoms): 101 to 251 s each on 8 vCPUs (AMD EPYC).", "rev-vdW-DF2 relaxation of whole layers from a shifted start, with no symmetry, in the DFT code, 4 runs (10 to 12 atoms): 77 to 123 s each on 8 vCPUs (AMD EPYC, Intel Xeon).", "RPBE relaxation of a bulk metal in the DFT code, 2 runs (1 to 2 atoms): 8 to 9 s each on 8 vCPUs (AMD EPYC).", "RPBE relaxation of a clean slab (9 atoms): 9 s on 16 vCPUs (AMD EPYC).", "RPBE relaxation of whole layers, with the search for lower states, in the DFT code, 4 runs (10 to 12 atoms): 116 to 217 s each on 8 vCPUs (AMD EPYC).", "RPBE relaxation of whole layers from a shifted start, with no symmetry, in the DFT code, 4 runs (10 to 12 atoms): 109 to 415 s each on 8 vCPUs (AMD EPYC).", "r²SCAN+rVV10 single point of a clean slab, with the search for lower states, in the DFT code (9 atoms): 87 s on 16 vCPUs (AMD EPYC).", "r²SCAN+rVV10 states of a free atom in the DFT code (1 atoms): 363 s on 8 vCPUs (AMD EPYC).", "PBEsol single point of a clean slab, with the search for lower states, in the DFT code (9 atoms): 35 s on 16 vCPUs (AMD EPYC).", "PBEsol states of a free atom in the DFT code (1 atoms): 23 s on 8 vCPUs (AMD EPYC).", "rev-vdW-DF2 single point of a clean slab, with the search for lower states, in the DFT code (9 atoms): 39 s on 16 vCPUs (AMD EPYC).", "rev-vdW-DF2 states of a free atom in the DFT code (1 atoms): 43 s on 8 vCPUs (AMD EPYC).", "RPBE single point of a clean slab, with the search for lower states, in the DFT code (9 atoms): 39 s on 16 vCPUs (AMD EPYC).", "RPBE states of a free atom in the DFT code (1 atoms): 55 s on 8 vCPUs (AMD EPYC)."]}